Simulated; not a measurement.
{"material": "R-3m BaTiF₆(01-12) on R-3c InBO₃(10-14)", "family": "junctions of semiconductors and insulators", "design": {"substrate": "InBO3", "film": "BaTiF6", "fit": 1}, "method": "One abrupt interface between two stoichiometric slabs in vacuum, at 0 K, with the film strained to the substrate. Indices are on the axes of each space group's standard setting. Each crystal was relaxed beforehand in r²SCAN+rVV10 in VASP. The learned potential PET-MAD ranked its faces and endings, and with D3 chose the arrangement, and but for magnetic metals and some other magnets set the film's thinning and inner displacements and each slab's far face, which DFT holds as they are. r²SCAN+rVV10 in our DFT code (PAW, 480 eV, dipole correction) relaxed up to 6 Å on each side of the interface, and the same atoms of each slab alone, for up to three pairs of endings. The values are those of the pair with the highest work of separation less the cost of its two cuts, which is the potential's less what the bare slabs gain in DFT. Band edges are those of the unstrained bulk crystals in HSE06, plus any spin–orbit shift from r²SCAN in VASP, lined up by the atoms' potentials in each slab's middle, and followed to the interface along any field there.", "check_against_measurements": {"summary": "The valence offsets were compared with published measurements on 103 pairs, whatever face was measured, and the conduction offsets on 40, many of them derived from measured gaps. They were 0.91 and 0.93 eV off (root mean square). Half of the valence offsets were within 0.38 eV, but 19 missed by over 1 eV, and the worst by 3.9 eV. Sorted afterwards, those with a face that is said to be made neutral by a partly filled plane, or with a warning of a field, did no better than predicting no change, and those with a gap of over 6 eV were about 1.2 eV off. The work and the dipole are unchecked. About a fifth of the library was added after this comparison: most of its magnets, ordered alloys and semimetals, every crystal of over 24 atoms, and those with Pr, Nd or a noble gas.", "properties": {"valence offset": {"bar": "missed, with a mean error in a change of 0.92 eV, against a bar of 0.35 and 1.76 for predicting no change", "least_change_taken_as_resolved": "0.95 eV"}, "conduction offset": {"bar": "missed, with a mean error in a change of 0.70 eV, against a bar of 0.35 and 1.42 for predicting no change", "least_change_taken_as_resolved": "0.95 eV"}}}, "known_limit": "Our DFT code often warns that a k-mesh, which is shifted off Γ, lacks the crystal's symmetry. For 107 bulk crystals with that warning, the HSE06 gaps were within 0.1 eV of VASP's. Its effect on the slabs is untested.", "warnings": ["Nothing tests how far the two crystals would react in time, or whether this interface could be grown. Other faces, endings or oxygen contents can give very different values."], "caution": "Some of these results are doubtful; see the notes after them.", "substrate": {"formula": "InBO3", "space_group": "R-3c", "lattice_lengths_A": [4.84, 4.84, 15.442], "face": "(10-14)", "cells_in_the_ending": 1, "outer_planes_before_relaxing": "O₂, In₂B₂O₂ at 0.8 Å, O₂ at 1.6 Å, O₂ at 2.8 Å", "on_the_relaxed_bare_face": "each element's outermost atom lies at a depth of 0.0 Å for O, 0.7 Å for B and 0.9 Å for In", "hse06_gap_eV": 4.76, "r2scan_rvv10_gap_without_spin_orbit_coupling_eV": 3.6, "spin_orbit_coupling_included": true, "bare_ionisation_energy_eV": 8.5, "bare_electron_affinity_eV": 3.74}, "film": {"formula": "BaTiF6", "space_group": "R-3m", "lattice_lengths_A": [7.346, 7.346, 7.177], "face": "(01-12)", "cells_in_the_ending": 1, "outer_planes_before_relaxing": "F, F₂ at 1.1 Å, BaTi at 1.7 Å, F₂ at 2.3 Å", "on_the_relaxed_bare_face": "each element's outermost atom lies at a depth of 0.0 Å for F, 1.6 Å for Ti and 1.9 Å for Ba", "note": "The lattice lengths are the unstrained crystal's, and the bare levels the strained film's.", "hse06_gap_eV": 6.64, "r2scan_rvv10_gap_without_spin_orbit_coupling_eV": 4.98, "spin_orbit_coupling_included": true, "bare_ionisation_energy_eV": 10.21, "bare_electron_affinity_eV": 3.57}, "fit": "1 cell of BaTiF₆(01-12) on 1 of InBO₃(10-14), with [01-1-1] along [1-210], in 36.8 Å² and 118 atoms; the film is strained by +3.4% and −0.6% in the plane and −0.4% along its normal", "values": {"valence_offset_eV": -1.83, "conduction_offset_eV": 0.05, "work_of_separation_J_per_m2": 0.93, "shortest_distance_across_A": 2.13, "interface_dipole_eV": -0.13, "alignment": "between types I and II, as the two conduction edges are nearly level"}, "standard_errors": {}, "definitions": {"valence_offset_eV": "The film's valence edge less the substrate's.", "conduction_offset_eV": "The film's conduction edge less the substrate's.", "work_of_separation_J_per_m2": "The energy to part the interface into two relaxed slabs, with the film still strained.", "shortest_distance_across_A": "The shortest distance between an atom of the substrate and one of the film.", "interface_dipole_eV": "How far joining raises the film's levels against the substrate's, from where a common vacuum level puts them."}, "search": ["the learned potential PET-MAD, with D3's dispersion, relaxed 32 placings, and has a work of separation of 0.79 J/m² for this one", "InBO₃ ends, before relaxing and in one cell of its face, in O₂, In₂B₂O₂ at 0.8 Å, O₂ at 1.6 Å, O₂ at 2.8 Å", "BaTiF₆ ends, before relaxing and in one cell of its face, in F, F₂ at 1.1 Å, BaTi at 1.7 Å, F₂ at 2.3 Å"], "other_endings": [], "bonding": "shortest distance across 2.13 Å (F–In, the film's atom first); contacts within 1.17 times their covalent radii and 0.7 Å of both atoms' shortest: F–In 5.4 per nm² at 2.13–2.16 Å, Ti–O 2.7 per nm² at 2.16 Å, Ba–O 2.7 per nm² at 2.58 Å", "structure": {"cell_A": [[4.84, 0.0, 0.0], [0.0, 7.598, 0.0], [0.0, 0.0, 51.84]], "symbols": "O O In In B B O O O O O O In In B B O O O O O O In In B B O O O O O O In In B B O O O O O O In In B B O O O O O O In In B B O O O O O O In In B B O O O O F F F Ba Ti F F F F F F Ba Ti F F F F F F Ba Ti F F F F F F Ba Ti F F F F F F Ba Ti F F F F F F Ba Ti F F F", "substrate_atoms": 70, "positions_from_the_learned_potential_A": [[1.65, 5.25, 6.76], [3.19, 1.44, 6.76], [4.78, 0.48, 7.65], [0.05, 4.28, 7.65], [2.48, 2.33, 7.49], [2.36, 6.13, 7.49], [1.08, 2.35, 7.46], [3.75, 6.15, 7.46], [3.12, 3.27, 8.32], [1.71, 7.07, 8.32], [4.14, 0.77, 9.67], [0.69, 4.57, 9.67], [2.44, 3.56, 10.4], [2.4, 7.36, 10.4], [4.84, 5.47, 10.44], [0.0, 1.67, 10.44], [3.46, 5.47, 10.4], [1.37, 1.68, 10.4], [0.68, 6.36, 11.23], [4.16, 2.56, 11.23], [1.73, 3.89, 12.44], [3.11, 0.09, 12.44], [0.0, 6.66, 13.25], [0.0, 2.86, 13.25], [2.42, 0.96, 13.25], [2.42, 4.76, 13.25], [1.04, 0.96, 13.25], [3.8, 4.76, 13.25], [3.11, 1.84, 14.06], [1.73, 5.64, 14.06], [4.15, 6.97, 15.28], [0.69, 3.17, 15.28], [2.42, 2.15, 16.09], [2.42, 5.95, 16.09], [0.0, 4.05, 16.09], [0.0, 0.25, 16.09], [3.46, 4.05, 16.09], [1.38, 0.25, 16.09], [0.69, 4.93, 16.9], [4.15, 1.13, 16.9], [1.73, 2.45, 18.12], [3.11, 6.25, 18.12], [0.0, 5.23, 18.93], [0.0, 1.43, 18.93], [2.42, 7.13, 18.93], [2.42, 3.33, 18.93], [1.04, 7.13, 18.93], [3.8, 3.33, 18.93], [3.11, 0.41, 19.74], [1.73, 4.21, 19.74], [4.15, 5.55, 20.95], [0.69, 1.74, 20.96], [2.41, 0.72, 21.78], [2.43, 4.52, 21.77], [4.84, 2.63, 21.75], [0.0, 6.42, 21.76], [3.46, 2.62, 21.76], [1.38, 6.41, 21.8], [0.68, 3.53, 22.53], [4.15, 7.3, 22.56], [1.74, 0.99, 23.83], [3.13, 4.85, 23.8], [0.02, 3.82, 24.57], [4.82, 0.03, 24.57], [2.5, 5.72, 24.68], [2.39, 1.96, 24.62], [1.11, 5.72, 24.82], [3.78, 1.92, 24.62], [3.25, 6.53, 25.48], [1.72, 2.89, 25.32], [0.79, 6.13, 45.08], [2.72, 4.66, 43.96], [2.72, 7.58, 43.96], [4.08, 2.31, 43.17], [1.64, 6.12, 43.51], [0.41, 7.42, 42.77], [0.42, 4.82, 42.76], [1.58, 2.32, 42.01], [2.38, 6.12, 41.73], [3.47, 1.03, 40.85], [3.47, 3.61, 40.85], [4.7, 6.12, 40.37], [2.27, 2.32, 40.22], [1.07, 3.61, 39.65], [1.07, 1.03, 39.65], [2.17, 6.12, 38.85], [3.02, 2.32, 38.52], [4.14, 4.84, 37.76], [4.14, 7.4, 37.76], [0.51, 2.32, 37.13], [2.93, 6.12, 37.13], [1.73, 7.41, 36.5], [1.73, 4.83, 36.5], [2.84, 2.32, 35.74], [3.69, 6.12, 35.41], [4.81, 1.04, 34.65], [4.81, 3.6, 34.65], [1.18, 6.12, 34.02], [3.6, 2.32, 34.02], [2.4, 3.61, 33.39], [2.4, 1.04, 33.39], [3.51, 6.12, 32.63], [4.36, 2.32, 32.3], [0.46, 4.72, 31.48], [0.71, 7.27, 31.49], [1.9, 2.41, 30.88], [4.22, 6.11, 30.91], [3.22, 7.56, 30.3], [2.83, 4.98, 30.34], [4.24, 2.74, 29.36], [4.83, 5.93, 29.11], [1.0, 0.89, 28.92], [1.56, 3.29, 28.2], [2.31, 6.28, 27.9], [0.14, 2.13, 27.77], [4.32, 3.62, 26.77], [3.42, 1.17, 27.58], [0.76, 0.69, 26.54]], "relaxed_positions_A": [[1.65, 5.25, 6.76], [3.19, 1.44, 6.76], [4.78, 0.48, 7.65], [0.05, 4.28, 7.65], [2.48, 2.33, 7.49], [2.36, 6.13, 7.49], [1.08, 2.35, 7.46], [3.75, 6.15, 7.46], [3.12, 3.27, 8.32], [1.71, 7.07, 8.32], [4.14, 0.77, 9.67], [0.69, 4.57, 9.67], [2.44, 3.56, 10.4], [2.4, 7.36, 10.4], [4.84, 5.47, 10.44], [0.0, 1.67, 10.44], [3.46, 5.47, 10.4], [1.37, 1.68, 10.4], [0.68, 6.36, 11.23], [4.16, 2.56, 11.23], [1.73, 3.89, 12.44], [3.11, 0.09, 12.44], [0.0, 6.66, 13.25], [0.0, 2.86, 13.25], [2.42, 0.96, 13.25], [2.42, 4.76, 13.25], [1.04, 0.96, 13.25], [3.8, 4.76, 13.25], [3.11, 1.84, 14.06], [1.73, 5.64, 14.06], [4.15, 6.97, 15.28], [0.69, 3.17, 15.28], [2.42, 2.15, 16.09], [2.42, 5.95, 16.09], [0.0, 4.05, 16.09], [0.0, 0.25, 16.09], [3.46, 4.05, 16.09], [1.38, 0.25, 16.09], [0.69, 4.93, 16.9], [4.15, 1.13, 16.9], [1.73, 2.45, 18.12], [3.11, 6.25, 18.12], [0.0, 5.23, 18.93], [0.0, 1.43, 18.93], [2.42, 7.13, 18.93], [2.42, 3.33, 18.93], [1.04, 7.13, 18.93], [3.8, 3.33, 18.93], [3.11, 0.41, 19.74], [1.73, 4.21, 19.74], [4.13, 5.51, 20.96], [0.67, 1.73, 20.96], [2.38, 0.71, 21.78], [2.4, 4.49, 21.76], [4.81, 2.6, 21.76], [-0.03, 6.4, 21.76], [3.44, 2.59, 21.76], [1.35, 6.4, 21.79], [0.65, 3.48, 22.57], [4.11, 7.27, 22.56], [1.64, 1.01, 23.81], [3.02, 4.72, 23.81], [-0.06, 3.78, 24.58], [4.76, 0.0, 24.58], [2.39, 5.66, 24.61], [2.27, 1.85, 24.72], [1.01, 5.66, 24.71], [3.65, 1.91, 24.67], [3.14, 6.53, 25.34], [1.48, 2.61, 25.57], [1.06, 6.34, 44.95], [2.99, 4.88, 43.83], [2.99, 7.8, 43.83], [4.35, 2.53, 43.04], [1.91, 6.34, 43.39], [0.68, 7.63, 42.64], [0.69, 5.04, 42.64], [1.85, 2.53, 41.88], [2.65, 6.34, 41.6], [3.74, 1.25, 40.72], [3.74, 3.82, 40.73], [4.98, 6.33, 40.24], [2.54, 2.54, 40.09], [1.34, 3.83, 39.52], [1.34, 1.24, 39.52], [2.44, 6.33, 38.72], [3.3, 2.54, 38.4], [4.41, 5.05, 37.63], [4.41, 7.61, 37.64], [0.78, 2.54, 37.0], [3.2, 6.34, 37.0], [2.0, 7.62, 36.38], [2.0, 5.05, 36.37], [3.11, 2.54, 35.61], [3.96, 6.34, 35.28], [5.08, 1.26, 34.52], [5.08, 3.82, 34.52], [1.45, 6.33, 33.89], [3.87, 2.54, 33.89], [2.67, 3.82, 33.26], [2.67, 1.25, 33.26], [3.78, 6.33, 32.5], [4.63, 2.54, 32.17], [0.78, 4.95, 31.4], [0.97, 7.52, 31.36], [2.17, 2.61, 30.69], [4.51, 6.31, 30.8], [3.46, 7.73, 30.18], [3.16, 5.12, 30.26], [4.6, 2.87, 29.14], [5.12, 6.13, 29.01], [1.42, 1.12, 28.65], [1.8, 3.59, 28.03], [2.6, 6.35, 27.86], [0.52, 2.28, 27.48], [4.4, 3.88, 26.7], [3.74, 1.42, 27.38], [0.83, 0.35, 26.48]], "largest_force_eV_per_A": 0.043}, "notes_on_the_results": {"warnings": ["In the slab of BaTiF₆, the elements' potentials have shifted from the bulk's by amounts that differ by 0.38 eV, and their mean places its edges.", "The joined cell has rearranged, moving an atom of F in BaTiF₆ by 2.3 Å, and another search could end elsewhere."]}, "run_times": ["structure search with the learned potential PET-MAD and D3 (118 atoms): 496 s on 16 vCPUs (AMD EPYC).", "r²SCAN+rVV10 potentials and edges of a bulk crystal in our DFT code, 2 runs (8 to 10 atoms): 5 to 7 s each on 16 vCPUs (AMD EPYC, Intel Xeon).", "HSE06 band edges of a bulk crystal in our DFT code, 2 runs (8 to 10 atoms): 7 to 9 s each on 16 vCPUs (AMD EPYC, Intel Xeon).", "r²SCAN+rVV10 relaxation of a slab in our DFT code, 3 runs (48 to 118 atoms): 34 to 574 s each on 16 vCPUs (Intel Xeon).", "r²SCAN+rVV10 single point of a slab in our DFT code, 3 runs (48 to 118 atoms): 38 to 206 s each on 16 vCPUs (Intel Xeon)."]}